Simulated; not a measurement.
{"material": "I4₁md NbAs(103) on P6₃/mmc Mg₃BN₃(10-10)", "family": "metals on semiconductors and insulators", "design": {"substrate": "Mg3BN3", "film": "NbAs", "fit": 1}, "method": "One abrupt interface between two stoichiometric slabs in vacuum, at 0 K, with the film strained to the substrate. Indices are on the axes of each space group's standard setting. Each crystal was relaxed beforehand in r²SCAN+rVV10 in VASP. The learned potential PET-MAD ranked its faces and endings, and with D3 chose the arrangement, and but for magnetic metals and some other magnets set the film's thinning and inner displacements and each slab's far face, which DFT holds as they are. r²SCAN+rVV10 in our DFT code (PAW, 480 eV, dipole correction) relaxed up to 6 Å on each side of the interface, and the same atoms of each slab alone, for up to three pairs of endings. The values are those of the pair with the highest work of separation less the cost of its two cuts, which is the potential's less what the bare slabs gain in DFT. Band edges are those of the unstrained bulk crystals in HSE06, plus any spin–orbit shift from r²SCAN in VASP, lined up by the atoms' potentials in each slab's middle, and followed to the interface along any field there.", "check_against_measurements": {"summary": "The barriers were compared with published measurements on 249 pairs, whatever face was measured and with a pair's two barriers related by its measured gap, and were 0.45 eV off for electrons and 0.53 for holes (root mean square), with the largest misses on wide gaps. Their differences between two substrates under one metal beat predicting none, though for electrons only narrowly without the gaps of over 5 eV, but those between two metals on one substrate didn't: they were 0.44 eV off against 0.38, though 70% of those measured at 0.2 eV or more had the right sign. The works were compared with those of 62 pairs, mostly from liquid drops on ceramics or glass and then raised by 28% (the median by which the solid metals' calculated surface energies exceed their liquids' measured surface tensions), and were 0.76 J/m² too high on average, most of all on nitrides, SiC and diamond, and their differences were worse than predicting none (1.04 against 0.54 J/m²). The dipole is unchecked. Where two metals' barriers were calculated to differ by 0.65 eV or more, the measured difference was typically a third of that, so a ranking of metals is the calculation's, and may not hold in real contacts. The 25 electron barriers that were calculated at 0.6 eV or less, with 1.5 eV or more for holes, were 0.5 eV too low on average. About a fifth of the library was added after this comparison: most of its magnets, ordered alloys and semimetals, every crystal of over 24 atoms, and those with Pr, Nd or a noble gas. Eleven electron barriers with those metals, seven of them Cr's, were then 0.77 eV off, or 0.43 without Cr on BN, which was 2.2 eV too low. Three more were stopped unfinished.", "properties": {"electron barrier": {"bar": "missed, with an error in a change of substrate of 0.63 eV, against a bar of 0.40 and 1.31 for predicting no change", "least_change_taken_as_resolved": "0.65 eV"}, "hole barrier": {"bar": "missed, with an error in a change of substrate of 0.80 eV, against a bar of 0.40 and 1.71 for predicting no change", "least_change_taken_as_resolved": "0.8 eV"}}, "failed": {"a barrier's change between two metals on one substrate": "an error of 0.44 eV, against a bar of 0.40 and 0.38 for predicting no change", "work of separation": "an error in a change of 1.04 J/m², against a bar of 0.45 and 0.54 for predicting no change"}}, "known_limit": "Against measurements of liquid metals on crystals with a gap, this method's works of separation did worse than predicting no change. They are those of ideal, clean faces, and can be many times the measured ones, above all on diamond, SiC and nitrides.", "warnings": ["Nothing tests how far the two crystals would react in time, or whether this interface could be grown. Other faces, endings or oxygen contents can give very different values."], "substrate": {"formula": "Mg3BN3", "space_group": "P6_3/mmc", "lattice_lengths_A": [3.521, 3.521, 15.99], "face": "(10-10)", "cells_in_the_ending": 1, "outer_planes_before_relaxing": "Mg₂N, Mg₂B₂N₄ at 1.0 Å, Mg₂N at 2.0 Å", "on_the_relaxed_bare_face": "each element's outermost atom lies at a depth of 0.0 Å for Mg, 0.0 Å for N and 0.9 Å for B", "hse06_gap_eV": 2.58, "r2scan_rvv10_gap_without_spin_orbit_coupling_eV": 1.81, "spin_orbit_coupling_included": false, "bare_ionisation_energy_eV": 4.62, "bare_electron_affinity_eV": 2.04}, "film": {"formula": "NbAs", "space_group": "I4_1md", "lattice_lengths_A": [3.454, 3.454, 11.718], "face": "(103)", "cells_in_the_ending": 1, "outer_planes_before_relaxing": "As, NbAs at 0.7 Å, Nb at 1.3 Å, As at 2.6 Å", "on_the_relaxed_bare_face": "each element's outermost atom lies at a depth of 0.0 Å for As and 0.8 Å for Nb", "note": "The lattice lengths are the unstrained crystal's, and the bare levels the strained film's.", "bare_work_function_eV": 4.92}, "fit": "2 cells of NbAs(103) on 1 of Mg₃BN₃(10-10), with [010] along [1-210], in 56.3 Å² and 124 atoms; the film is strained by +2.2% and +2.0% in the plane and −1.2% along its normal", "values": {"electron_barrier_eV": 1.26, "hole_barrier_eV": 1.31, "work_of_separation_J_per_m2": 1.34, "shortest_distance_across_A": 1.98, "interface_dipole_eV": 1.61}, "standard_errors": {}, "definitions": {"electron_barrier_eV": "The substrate's conduction edge less the Fermi level.", "hole_barrier_eV": "The Fermi level less the substrate's valence edge.", "work_of_separation_J_per_m2": "The energy to part the interface into two relaxed slabs, with the film still strained.", "shortest_distance_across_A": "The shortest distance between an atom of the substrate and one of the film.", "interface_dipole_eV": "How far joining raises the film's levels against the substrate's, from where a common vacuum level puts them."}, "search": ["the learned potential PET-MAD, with D3's dispersion, relaxed 32 placings, and has a work of separation of 1.52 J/m² for this one", "Mg₃BN₃ ends, before relaxing and in one cell of its face, in Mg₂N, Mg₂B₂N₄ at 1.0 Å, Mg₂N at 2.0 Å", "NbAs ends, before relaxing and in one cell of its face, in As, NbAs at 0.7 Å, Nb at 1.3 Å, As at 2.6 Å"], "other_endings": [], "bonding": "shortest distance across 1.98 Å (Nb–N, the film's atom first); contacts within 1.17 times their covalent radii and 0.7 Å of both atoms' shortest: Nb–N 1.8 per nm² at 1.98 Å, As–Mg 5.3 per nm² at 2.60–2.74 Å, Nb–Mg 1.8 per nm² at 3.39 Å", "structure": {"cell_A": [[3.521, 0.0, 0.0], [0.0, 15.99, 0.0], [0.0, 0.0, 43.2]], "symbols": "Mg Mg N Mg Mg B B N N N N Mg Mg N Mg Mg N Mg Mg B B N N N N Mg Mg N Mg Mg N Mg Mg B B N N N N Mg Mg N Mg Mg N Mg Mg B B N N N N Mg Mg N Mg Mg N Mg Mg B B N N N N Mg Mg N Mg Mg N Mg Mg B B N N N N Mg Mg N Nb Nb As As Nb Nb As As Nb Nb As As Nb Nb As As Nb Nb As As Nb Nb As As Nb Nb As As Nb Nb As As Nb Nb As As Nb Nb As As", "substrate_atoms": 84, "positions_from_the_learned_potential_A": [[3.52, 2.03, 6.55], [3.52, 5.97, 6.56], [3.52, 4.0, 6.55], [1.76, 11.98, 7.63], [1.76, 3.99, 7.48], [1.76, 15.87, 7.42], [1.76, 8.13, 7.41], [1.76, 14.56, 7.56], [1.76, 1.24, 7.34], [1.76, 6.77, 7.34], [1.76, 9.44, 7.56], [0.0, 14.05, 8.49], [3.52, 9.93, 8.49], [3.52, 11.99, 8.47], [1.76, 1.94, 9.45], [1.76, 6.05, 9.45], [1.76, 4.0, 9.5], [0.0, 11.99, 10.53], [3.52, 4.0, 10.51], [3.52, 15.98, 10.51], [3.52, 8.0, 10.52], [0.0, 14.64, 10.54], [0.0, 1.33, 10.49], [0.0, 6.66, 10.49], [0.0, 9.34, 10.55], [1.76, 14.03, 11.52], [1.76, 9.96, 11.52], [1.76, 11.99, 11.52], [0.0, 1.96, 12.54], [0.0, 6.03, 12.54], [0.0, 4.0, 12.54], [1.76, 11.99, 13.56], [1.76, 4.0, 13.56], [1.76, 0.0, 13.56], [1.76, 8.0, 13.56], [1.76, 14.65, 13.56], [1.76, 1.34, 13.56], [1.76, 6.66, 13.56], [1.76, 9.33, 13.56], [3.52, 14.03, 14.57], [3.52, 9.96, 14.57], [3.52, 11.99, 14.57], [1.76, 1.96, 15.59], [1.76, 6.03, 15.59], [1.76, 4.0, 15.59], [3.52, 11.99, 16.61], [3.52, 4.0, 16.61], [3.52, 0.0, 16.61], [3.52, 8.0, 16.61], [3.52, 14.65, 16.61], [3.52, 1.34, 16.61], [3.52, 6.66, 16.61], [3.52, 9.33, 16.61], [1.76, 14.03, 17.62], [1.76, 9.96, 17.62], [1.76, 11.99, 17.62], [0.0, 1.96, 18.63], [0.0, 6.01, 18.63], [0.0, 3.99, 18.67], [1.76, 11.89, 19.66], [1.76, 3.83, 19.72], [1.76, 0.11, 19.67], [1.76, 8.08, 19.59], [1.76, 14.75, 19.62], [1.76, 1.45, 19.67], [1.76, 6.75, 19.52], [1.76, 9.42, 19.67], [3.52, 14.04, 20.54], [3.52, 9.95, 20.72], [3.52, 11.99, 20.7], [1.76, 2.0, 21.89], [1.76, 6.12, 21.49], [1.76, 4.06, 21.82], [3.51, 12.19, 22.7], [0.0, 4.47, 22.74], [3.52, 15.81, 22.57], [0.0, 7.93, 22.62], [3.52, 14.44, 22.62], [0.0, 1.11, 22.48], [0.0, 6.63, 22.4], [0.0, 9.28, 22.7], [1.75, 14.18, 23.71], [1.76, 9.86, 23.61], [1.75, 11.95, 23.88], [1.75, 6.14, 36.37], [3.51, 10.53, 36.15], [3.51, 8.06, 36.65], [3.51, 4.34, 35.84], [1.75, 8.3, 34.52], [1.75, 4.93, 33.84], [3.51, 10.2, 33.7], [3.51, 6.82, 33.17], [1.75, 10.66, 31.84], [1.75, 7.22, 31.24], [1.75, 4.57, 31.2], [3.51, 9.12, 30.61], [3.51, 5.0, 29.31], [1.75, 9.55, 28.64], [1.75, 6.9, 28.65], [1.75, 3.44, 28.15], [3.51, 7.24, 26.73], [3.51, 3.94, 26.33], [1.75, 9.13, 26.08], [1.75, 5.63, 25.46], [3.51, 14.13, 36.37], [1.75, 2.54, 36.15], [1.75, 0.06, 36.65], [1.75, 12.33, 35.84], [3.51, 0.3, 34.52], [3.51, 12.93, 33.84], [1.75, 2.21, 33.7], [1.75, 14.82, 33.17], [3.51, 2.66, 31.84], [3.51, 15.22, 31.24], [3.51, 12.56, 31.2], [1.75, 1.12, 30.61], [1.75, 12.96, 29.28], [3.51, 1.55, 28.69], [3.51, 14.89, 28.71], [3.51, 11.44, 27.96], [1.75, 15.44, 26.82], [1.75, 11.98, 25.88], [3.51, 1.34, 26.05], [3.51, 13.92, 25.73]], "relaxed_positions_A": [[3.52, 2.03, 6.55], [3.52, 5.97, 6.56], [3.52, 4.0, 6.55], [1.76, 11.98, 7.63], [1.76, 3.99, 7.48], [1.76, 15.87, 7.42], [1.76, 8.13, 7.41], [1.76, 14.56, 7.56], [1.76, 1.24, 7.34], [1.76, 6.77, 7.34], [1.76, 9.44, 7.56], [0.0, 14.05, 8.49], [3.52, 9.93, 8.49], [3.52, 11.99, 8.47], [1.76, 1.94, 9.45], [1.76, 6.05, 9.45], [1.76, 4.0, 9.5], [0.0, 11.99, 10.53], [3.52, 4.0, 10.51], [3.52, 15.98, 10.51], [3.52, 8.0, 10.52], [0.0, 14.64, 10.54], [0.0, 1.33, 10.49], [0.0, 6.66, 10.49], [0.0, 9.34, 10.55], [1.76, 14.03, 11.52], [1.76, 9.96, 11.52], [1.76, 11.99, 11.52], [0.0, 1.96, 12.54], [0.0, 6.03, 12.54], [0.0, 4.0, 12.54], [1.76, 11.99, 13.56], [1.76, 4.0, 13.56], [1.76, 0.0, 13.56], [1.76, 8.0, 13.56], [1.76, 14.65, 13.56], [1.76, 1.34, 13.56], [1.76, 6.66, 13.56], [1.76, 9.33, 13.56], [3.52, 14.03, 14.57], [3.52, 9.96, 14.57], [3.52, 11.99, 14.57], [1.76, 1.96, 15.59], [1.76, 6.03, 15.59], [1.76, 4.0, 15.59], [3.52, 11.99, 16.61], [3.52, 4.0, 16.61], [3.52, 0.0, 16.61], [3.52, 8.0, 16.61], [3.52, 14.65, 16.61], [3.52, 1.34, 16.61], [3.52, 6.66, 16.61], [3.52, 9.33, 16.61], [1.76, 14.03, 17.62], [1.76, 9.96, 17.62], [1.76, 11.99, 17.62], [0.0, 1.95, 18.62], [0.0, 6.02, 18.63], [0.0, 3.99, 18.66], [1.76, 11.88, 19.67], [1.76, 3.84, 19.69], [1.76, 0.1, 19.65], [1.76, 8.08, 19.6], [1.76, 14.74, 19.63], [1.76, 1.43, 19.63], [1.76, 6.75, 19.52], [1.76, 9.42, 19.68], [3.52, 14.04, 20.57], [3.52, 9.94, 20.74], [3.52, 11.98, 20.72], [1.76, 1.96, 21.81], [1.76, 6.11, 21.5], [1.76, 4.04, 21.78], [3.52, 12.21, 22.73], [0.0, 4.41, 22.69], [3.52, 15.78, 22.55], [-0.0, 7.9, 22.63], [3.52, 14.41, 22.66], [0.0, 1.09, 22.4], [0.0, 6.6, 22.43], [-0.0, 9.26, 22.73], [1.76, 14.2, 23.78], [1.76, 9.84, 23.65], [1.76, 11.94, 23.95], [1.75, 6.18, 36.47], [3.51, 10.58, 36.25], [3.51, 8.1, 36.75], [3.51, 4.38, 35.93], [1.75, 8.34, 34.62], [1.75, 4.98, 33.94], [3.51, 10.25, 33.8], [3.51, 6.87, 33.27], [1.75, 10.7, 31.94], [1.75, 7.27, 31.34], [1.75, 4.61, 31.3], [3.51, 9.16, 30.7], [3.51, 5.05, 29.39], [1.75, 9.59, 28.75], [1.75, 6.94, 28.73], [1.75, 3.48, 28.24], [3.51, 7.3, 26.81], [3.51, 3.95, 26.42], [1.75, 9.18, 26.17], [1.75, 5.64, 25.58], [3.51, 14.18, 36.47], [1.75, 2.58, 36.25], [1.75, 0.11, 36.75], [1.75, 12.38, 35.93], [3.51, 0.35, 34.62], [3.51, 12.97, 33.94], [1.75, 2.25, 33.8], [1.75, 14.86, 33.27], [3.51, 2.71, 31.94], [3.51, 15.27, 31.34], [3.51, 12.61, 31.3], [1.75, 1.17, 30.7], [1.75, 13.0, 29.36], [3.51, 1.59, 28.77], [3.51, 14.92, 28.81], [3.51, 11.47, 28.05], [1.75, 15.47, 26.93], [1.75, 11.95, 25.93], [3.51, 1.34, 26.12], [3.51, 13.9, 25.85]], "largest_force_eV_per_A": 0.028}, "run_times": ["structure search with the learned potential PET-MAD and D3 (124 atoms): 353 s on 16 vCPUs (AMD EPYC).", "r²SCAN+rVV10 potentials and edges of a bulk crystal in our DFT code (14 atoms): 5 s on 16 vCPUs (AMD EPYC).", "HSE06 band edges of a bulk crystal in our DFT code (14 atoms): 7 s on 16 vCPUs (AMD EPYC).", "r²SCAN+rVV10 relaxation of a slab in our DFT code, 3 runs (40 to 124 atoms): 89 to 294 s each on 16 vCPUs (AMD EPYC).", "r²SCAN+rVV10 single point of a slab in our DFT code, 3 runs (40 to 124 atoms): 51 to 204 s each on 16 vCPUs (AMD EPYC, Intel Xeon)."]}